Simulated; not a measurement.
{"reaction": "Mo(CH2CHCH2)Cp(CO)2 + SiH2I2 → MoCpI(CO)2 + SiH2ICH2CHCH2", "what": "Exchange of ligands in the gas: CH2CHCH2 on Mo changes places with I on the Si of SiH2I2.", "abbreviations": {"Cp": "cyclopentadienyl, C5H5", "CH2CHCH2": "allyl"}, "about": "One reaction of two uncharged molecules in the gas. The first is a precursor for atomic layer or chemical vapour deposition, a fragment of one or the product of its earlier exchanges, and the other a co-reactant, etchant, by-product or radical that it may meet. Such reactions run where doses overlap, and are only analogues of those on a surface. The reaction was listed by rule, so the same pair may react faster in another way, and its molecules may never have been made. Each is taken as a monomer, though some, such as BH3 and many of Al's, dimerise. Formulas show which atoms are joined, and no multiple bonds.", "method": {"program": "PySCF 2.15.1, in Gaussian basis sets with density fitting. Elements beyond Kr have scalar-relativistic core potentials, and lighter ones no relativity.", "search": "The learned potential OrbMol-v2 searched each molecule's shapes, conformers and spins. It sought the path from random guesses with the bonds half made, and by drawing the free molecules together, and followed each saddle down on both sides. Isomers of one complex are taken to interconvert freely.", "structures": "The lowest few forms of each molecule and the lowest path's saddles were relaxed in ωB97X-D3(BJ), in def2-TZVP with def2-SVP on C and H. So were that path's intermediates, and the reactants' complex and the deepest one where the potential binds them by over 34 kJ/mol, in one whole spin. That functional also gave the harmonic vibrations (by finite differences), the dipoles, the Mayer bond orders and the Hirshfeld charges, whose free atoms are spherical, spin-restricted Hartree–Fock ones.", "energies": "Single points on those structures in def2-TZVPD, with no counterpoise correction. ωB97M-V is the main method, and each molecule has the spin that is lowest in it. Open shells are unrestricted, and so is a singlet saddle, pair's complex or molecule with a partly filled d shell, where ωB97X-D3(BJ) finds that lower. Those states were tested for stability only in that functional, from which the others start. The d⁰ molecules of Cr, Ru and Os were tested too, unless a doubt says otherwise, but are taken as open shells only where all four functionals prefer that by 8 kJ/mol or more, since exact exchange favours it. Other singlet molecules are restricted and untested. r²SCAN has no exact exchange, and usually puts barriers too low. Spin–orbit coupling is left out, but for the levels of free O, OH and halogen atoms, which are from separate first-order PBE0 runs in our DFT code.", "thermal_terms": "Ideal gases at 1 bar, of rigid rotors with unscaled harmonic vibrations, each in one conformer. The entropy of modes under about 100 cm⁻¹ is damped by Grimme's formula. All the methods share these terms."}, "known_errors": ["Against measurements on small molecules, ωB97M-V missed three of our five marks. Its reaction enthalpies are off by 7 kJ/mol on average (8%) in 27 cases with no transition metal, which passed, and by 20 (24%) in 14 with one, which missed. Its 16 rates of abstraction are off threefold on average, which passed. Its 12 other rates are off twentyfold, and their changes between like cases by 106%, which missed. The worst are its only two of transition metals: Ti(NMe2)4 with NH3 is ten million times too slow, for no known reason, and Fe(CO)4 with H2, which changes spin, 20,000 times too fast. Its 20 activation energies are off by 7 kJ/mol (42%), which missed. In that order CCSD(T), which lacks that Ti case, is off by 6%, 16%, elevenfold, eightfold and 21%. Four more cases have no calculated rate. Nearly all the rates are of silanes and germanes, and none is of Mo, W, Ru, Rh or Ir, nor of an exchange between centres, a silylation, an addition to an oxo or a transfer of O.", "In 47 random cases with a rate, most of them small, a separate search from other random starts gave one over ten times higher in 1 (2%), by 300,000 times, and over ten times lower in 2.", "DFT refines only the potential's lowest saddle for a stage, unless that fails. "], "molecules": {"Mo(CH2CHCH2)Cp(CO)2": {"spin": "singlet", "reacting_bonds": ["Mo–C 2.20 Å, order 0.59; summed over that group's 3 donor atoms, 1.98"], "charges_e": ["Mo +0.38"], "dipole_D": 3.95, "symmetry_number": 1}, "SiH2I2": {"spin": "singlet", "reacting_bonds": ["Si–I 2.41 Å, order 1.18"], "charges_e": ["Si +0.24"], "dipole_D": 0.84, "symmetry_number": 2}, "MoCpI(CO)2": {"spin": "singlet", "other_spins_over_it_kJ_mol": {"triplet": {"ωB97M-V": 4.1, "PW6B95-D3(BJ)": 10.0, "PBE0-D3(BJ)": 4.8, "r²SCAN-D4": 3.7}}, "reacting_bonds": ["Mo–I 2.61 Å, order 1.13"], "charges_e": ["Mo +0.35"], "dipole_D": 4.91, "symmetry_number": 1}, "SiH2ICH2CHCH2": {"spin": "singlet", "reacting_bonds": ["Si–C 1.87 Å, order 1.06"], "charges_e": ["Si +0.29"], "dipole_D": 1.73, "symmetry_number": 1}}, "reaction_enthalpy_at_298_K_kJ_mol": {"ωB97M-V": 60.6, "PW6B95-D3(BJ)": 66.8, "PBE0-D3(BJ)": 71.4, "r²SCAN-D4": 69.5, "range": "10.8 kJ/mol, 16% of their mean size", "signs": "agree"}, "of_which_zero_point_kJ_mol": -5.0, "reaction_entropy_at_298_K_J_mol_K": 41.2, "ωB97M-V_reaction_free_energy_at_1_bar_kJ_mol": {"100 °C": 45.9, "200 °C": 42.9, "300 °C": 40.0, "400 °C": 37.3}, "paths": [{"whole_spin": "singlet", "tries": 288, "path": "The lowest found, which DFT didn't confirm whole, so it has no rate. A lower one may exist.", "stages": [{"no_saddle_in_DFT": "The potential has one between the reactants' complex and the products' complex. DFT converged one from it, but its descents didn't reach those minima.", "electronic_energy_of_the_potentials_saddle_over_the_free_reactants_kJ_mol": {"ωB97M-V": 96.2, "PW6B95-D3(BJ)": 100.3, "PBE0-D3(BJ)": 106.3, "r²SCAN-D4": 115.4, "range": "19.2 kJ/mol, 18% of their mean size", "signs": "agree"}}], "lowest_complexes_found": [{"what": "the products' complex", "enthalpy_over_the_free_reactants_at_298_K_kJ_mol": {"ωB97M-V": -26.4, "PW6B95-D3(BJ)": -20.8, "PBE0-D3(BJ)": -22.1, "r²SCAN-D4": -15.2, "range": "11.2 kJ/mol, 53% of their mean size", "signs": "agree"}, "entropy_at_298_K_J_mol_K": -177.6, "parting": ["Mo–C 2.27 Å, order 0.68; summed over that group's 3 donor atoms, 1.24", "Si–I 5.71 Å, order 0.00"], "forming": ["Mo–I 2.81 Å, order 0.92", "Si–C 1.87 Å, order 1.05"], "charge_on_the_first_reactants_atoms_e": 0.21}]}], "doubts": ["Some of these results are doubtful; see the notes after them."], "notes_on_the_results": {"doubts": ["On the potential the singlet saddle's descent towards the reactants stops in a strained form, about 94 kJ/mol over them. The way between the two wasn't sought, so the barrier may be higher."]}, "run_times": ["search over shapes, conformers and spins, with the learned potential OrbMol-v2, 4 runs (5 to 23 atoms): 13 to 249 s each on 4 vCPUs (AMD EPYC).", "ωB97X-D3(BJ) relaxations and vibrations, and single points in four functionals, in PySCF, 3 runs (12 to 23 atoms): 286 to 8,914 s each on 8 vCPUs (AMD EPYC, Intel Xeon).", "ωB97X-D3(BJ) relaxations and vibrations, and single points in four functionals, in PySCF (5 atoms): 118 s on 4 vCPUs (AMD EPYC).", "search for a reaction's path, with the learned potential OrbMol-v2, 2 runs (28 atoms): 1,325 to 3,192 s each on 16 vCPUs (AMD EPYC, Intel Xeon).", "ωB97X-D3(BJ) saddle search and vibrations, and single points in four functionals, in PySCF (28 atoms): 25,834 s on 32 vCPUs (AMD EPYC).", "ωB97X-D3(BJ) relaxation of a complex, its vibrations, and single points in four functionals, in PySCF (28 atoms): 5,822 s on 32 vCPUs (AMD EPYC)."]}